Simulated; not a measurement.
{"series": "Ru clusters on bare RuO₂(110)", "what_changes": "the number of atoms", "about": "These values are gathered from the members' own records, and the series may have further members that aren't given here. A pair of members is compared in the methods that have both. The methods disagree on it if two put it in opposite orders, each by more than any stated margin, and it's otherwise too close to tell if one is within that margin. Signs are counted likewise. A percentage is null where the mean size is within the margin. Agreement between methods doesn't show that they're right.", "quantities": [{"quantity": "heaped less flat, for the whole cluster (positive if flat is lower), in eV", "methods_and_checks": ["Slab DFT in our DFT code, on the lowest flat and heaped clusters that a search with learned potentials and DFT found. Each semilocal method relaxed those, and any hybrid's or VASP's values are single points. A positive binding is a gain. One that breaks or much stretches a bond of the slab counts as reacted, and is used only where no other was found, or where most clusters react. A cluster is heaped if an atom sits on top of others, or stands over 1.2 Å above one and clearly further from the slab, so an upright one counts. Any other is called flat, and can be tilted, puckered or even three-dimensional. Either may be a saddle. This method missed our own marks against measurements. In r²SCAN+rVV10, dimers' binding on metals had a median error of 47% (0.09 eV; always guessing the measured median gives 34%), too strong in 6 of 14, with the right sign in 10 of 11 changes over 0.1 eV. Lone atoms' binding, nearly all on metals, had a median error of 26% (0.53 eV; always guessing the measured median gives 15%), too strong in 21 of 26, with the right sign in 48 of 62 changes over 0.1 eV. Whether the flat cluster of six is the lower gave the observed wetting in 50 of 59 pairs, and wrongly said 'wets' in 9 and 'does not wet' in 0, while guessing that metals alone are wetted gets 50. No nitride, silica or passivated face was among these. The search can miss a form's lowest cluster, and the slab, its mesh or a sheet's cell can be too small. A search of twice the effort from another seed, on 25 random pairs whose surface mostly stays intact, ended over 0.1 eV lower for 8 of 129 structures and as much higher for 1 (by at most 1.2 eV, or 11% of that one's binding against free atoms). It found 6 forms that the first hadn't, and missed 3. With a denser mesh (and a metal one layer thicker) or a wider sheet, the binding per atom of 12 clusters of four against free atoms moved by at most 0.09 eV (2%). Heaped less flat moved by at most 0.11 eV (10% of its mean size), but for one case whose new search missed the lowest heap, by 2.0 eV."], "members": [{"member": "2 atoms", "note": "A reacted structure lies 0.6 eV lower in PBEsol. Its own record lists doubts.", "PBEsol": 2.54, "r²SCAN+rVV10": 2.02, "RPBE": 1.29}, {"member": "3 atoms", "note": "Its own record lists doubts.", "PBEsol": 1.05, "r²SCAN+rVV10": 1.25, "RPBE": 0.68}, {"member": "4 atoms", "note": "Its own record lists doubts.", "PBEsol": 0.62, "r²SCAN+rVV10": 1.24, "RPBE": 0.86}, {"member": "5 atoms", "note": "Its own record lists doubts.", "PBEsol": -0.58, "RPBE": -1.09}, {"member": "6 atoms", "note": "Its own record lists doubts.", "PBEsol": -0.89, "r²SCAN+rVV10": -0.69, "RPBE": -1.91}]}, {"quantity": "binding of the last atom, against a lone adatom, in eV", "methods_and_checks": ["Slab DFT in our DFT code, on the lowest flat and heaped clusters that a search with learned potentials and DFT found. Each semilocal method relaxed those, and any hybrid's or VASP's values are single points. A positive binding is a gain. One that breaks or much stretches a bond of the slab counts as reacted, and is used only where no other was found, or where most clusters react. A cluster is heaped if an atom sits on top of others, or stands over 1.2 Å above one and clearly further from the slab, so an upright one counts. Any other is called flat, and can be tilted, puckered or even three-dimensional. Either may be a saddle. This method missed our own marks against measurements. In r²SCAN+rVV10, dimers' binding on metals had a median error of 47% (0.09 eV; always guessing the measured median gives 34%), too strong in 6 of 14, with the right sign in 10 of 11 changes over 0.1 eV. Lone atoms' binding, nearly all on metals, had a median error of 26% (0.53 eV; always guessing the measured median gives 15%), too strong in 21 of 26, with the right sign in 48 of 62 changes over 0.1 eV. Whether the flat cluster of six is the lower gave the observed wetting in 50 of 59 pairs, and wrongly said 'wets' in 9 and 'does not wet' in 0, while guessing that metals alone are wetted gets 50. No nitride, silica or passivated face was among these. The search can miss a form's lowest cluster, and the slab, its mesh or a sheet's cell can be too small. A search of twice the effort from another seed, on 25 random pairs whose surface mostly stays intact, ended over 0.1 eV lower for 8 of 129 structures and as much higher for 1 (by at most 1.2 eV, or 11% of that one's binding against free atoms). It found 6 forms that the first hadn't, and missed 3. With a denser mesh (and a metal one layer thicker) or a wider sheet, the binding per atom of 12 clusters of four against free atoms moved by at most 0.09 eV (2%). Heaped less flat moved by at most 0.11 eV (10% of its mean size), but for one case whose new search missed the lowest heap, by 2.0 eV."], "members": [{"member": "2 atoms", "note": "A reacted structure lies 0.6 eV lower in PBEsol. Its own record lists doubts.", "PBEsol": 1.42, "r²SCAN+rVV10": 1.52, "RPBE": 1.31}, {"member": "3 atoms", "note": "Its own record lists doubts.", "PBEsol": 1.56, "r²SCAN+rVV10": 1.68, "RPBE": 1.67}, {"member": "4 atoms", "note": "Its own record lists doubts.", "PBEsol": 1.88, "r²SCAN+rVV10": 2.31, "RPBE": 2.18}, {"member": "5 atoms", "note": "Its own record lists doubts.", "PBEsol": 1.71, "r²SCAN+rVV10": 1.46, "RPBE": 1.78}, {"member": "6 atoms", "note": "Its own record lists doubts.", "PBEsol": 2.09, "r²SCAN+rVV10": 2.09, "RPBE": 2.51}], "agreement": {"margin": 0.05, "all methods": {"on_each_member's_sign": {"agree": 5, "disagree": 0}, "on_each_pair's_order": {"agree": 7, "disagree": 3}}, "r²SCAN+rVV10 against PBEsol": {"on_each_member's_sign": {"agree": 5, "disagree": 0}, "on_each_pair's_order": {"agree": 7, "disagree": 3}, "mean_difference": 0.08, "mean_absolute_difference_as_percent_of_the_mean_size": 10.4, "mean_absolute_difference_in_changes_between_members_as_percent_of_their_mean_size": 89.2}, "RPBE against PBEsol": {"on_each_member's_sign": {"agree": 5, "disagree": 0}, "on_each_pair's_order": {"agree": 10, "disagree": 0}, "mean_difference": 0.158, "mean_absolute_difference_as_percent_of_the_mean_size": 11.7, "mean_absolute_difference_in_changes_between_members_as_percent_of_their_mean_size": 77.7}}}, {"quantity": "energy per atom over the bulk metal, in eV", "methods_and_checks": ["Slab DFT in our DFT code, on the lowest flat and heaped clusters that a search with learned potentials and DFT found. Each semilocal method relaxed those, and any hybrid's or VASP's values are single points. A positive binding is a gain. One that breaks or much stretches a bond of the slab counts as reacted, and is used only where no other was found, or where most clusters react. A cluster is heaped if an atom sits on top of others, or stands over 1.2 Å above one and clearly further from the slab, so an upright one counts. Any other is called flat, and can be tilted, puckered or even three-dimensional. Either may be a saddle. This method missed our own marks against measurements. In r²SCAN+rVV10, dimers' binding on metals had a median error of 47% (0.09 eV; always guessing the measured median gives 34%), too strong in 6 of 14, with the right sign in 10 of 11 changes over 0.1 eV. Lone atoms' binding, nearly all on metals, had a median error of 26% (0.53 eV; always guessing the measured median gives 15%), too strong in 21 of 26, with the right sign in 48 of 62 changes over 0.1 eV. Whether the flat cluster of six is the lower gave the observed wetting in 50 of 59 pairs, and wrongly said 'wets' in 9 and 'does not wet' in 0, while guessing that metals alone are wetted gets 50. No nitride, silica or passivated face was among these. The search can miss a form's lowest cluster, and the slab, its mesh or a sheet's cell can be too small. A search of twice the effort from another seed, on 25 random pairs whose surface mostly stays intact, ended over 0.1 eV lower for 8 of 129 structures and as much higher for 1 (by at most 1.2 eV, or 11% of that one's binding against free atoms). It found 6 forms that the first hadn't, and missed 3. With a denser mesh (and a metal one layer thicker) or a wider sheet, the binding per atom of 12 clusters of four against free atoms moved by at most 0.09 eV (2%). Heaped less flat moved by at most 0.11 eV (10% of its mean size), but for one case whose new search missed the lowest heap, by 2.0 eV."], "members": [{"member": "2 atoms", "note": "A reacted structure lies 0.6 eV lower in PBEsol. Its own record lists doubts.", "PBEsol": 2.36, "r²SCAN+rVV10": 2.32, "RPBE": 2.3}, {"member": "3 atoms", "note": "Its own record lists doubts.", "PBEsol": 2.08, "r²SCAN+rVV10": 2.02, "RPBE": 1.96}, {"member": "4 atoms", "note": "Its own record lists doubts.", "PBEsol": 1.85, "r²SCAN+rVV10": 1.71, "RPBE": 1.67}, {"member": "5 atoms", "note": "Its own record lists doubts.", "PBEsol": 1.75, "r²SCAN+rVV10": 1.69, "RPBE": 1.57}, {"member": "6 atoms", "note": "Its own record lists doubts.", "PBEsol": 1.63, "r²SCAN+rVV10": 1.57, "RPBE": 1.38}], "agreement": {"margin": 0.04, "all methods": {"on_each_member's_sign": {"agree": 5, "disagree": 0}, "on_each_pair's_order": {"agree": 9, "disagree": 0, "too_close_to_tell": 1}}, "r²SCAN+rVV10 against PBEsol": {"on_each_member's_sign": {"agree": 5, "disagree": 0}, "on_each_pair's_order": {"agree": 9, "disagree": 0, "too_close_to_tell": 1}, "mean_difference": -0.072, "mean_absolute_difference_as_percent_of_the_mean_size": 3.7, "mean_absolute_difference_in_changes_between_members_as_percent_of_their_mean_size": 11.2}, "RPBE against PBEsol": {"on_each_member's_sign": {"agree": 5, "disagree": 0}, "on_each_pair's_order": {"agree": 10, "disagree": 0}, "mean_difference": -0.158, "mean_absolute_difference_as_percent_of_the_mean_size": 8.2, "mean_absolute_difference_in_changes_between_members_as_percent_of_their_mean_size": 24.6}}}]}